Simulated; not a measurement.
{"series": "Adsorption of the chlorosilanes on hydroxylated α-Al₂O₃(0001), with 15.3 bridging OH per nm², beyond DFT", "what_changes": "the number of Cl", "about": "These values are gathered from the members' own records, and the series may have further members that aren't given here. A pair of members is compared in the methods that have both. The methods disagree on it if two put it in opposite orders, each by more than any stated margin, and it's otherwise too close to tell if one is within that margin. Signs are counted likewise. A percentage is null where the mean size is within the margin. Agreement between methods doesn't show that they're right.", "quantities": [{"quantity": "adsorption energy, in eV", "methods_and_checks": ["Plane-wave PAW DFT, with one adsorbate in a periodic slab's cell. A learned potential proposed the poses, r²SCAN+rVV10 relaxed the best, and the other functionals took its lowest structure, which they relaxed again on metals and left as it was elsewhere, so another form may be lower in them. Each value is for the lowest structure found in which the adsorbate stays whole, counted from the clean slab and the free adsorbate, and is negative for binding. A member that reacted in every start, or in effect in its lowest structure, is missing. Reactions weren't searched for and no barrier was calculated, so a member with no remark on a lower product may be only metastable too. Members can also differ in their cell, as each one's coverage shows, and unlike surfaces in their slab's thickness and in how fully they're ended. The methods beyond DFT are single points on r²SCAN+rVV10's structures. The RPA takes the whole slab and PBEsol's orbitals, and rSE adds renormalised single excitations. A CCSD(T)-corrected value is RPA+rSE's on the slab, or failing that r²SCAN+rVV10's, plus CCSD(T)'s difference from it on a capped cluster."], "members": [{"member": "SiH4", "note": "0.7 per nm²; no bond to the surface; in r²SCAN+rVV10 its class is unchecked against measurements; in RPA+rSE its class is unchecked against measurements", "RPA+rSE": -0.29, "RPA": -0.18, "r²SCAN+rVV10": -0.3, "rev-vdW-DF2": -0.28, "RPBE-D3": -0.33, "HSE06-D3": -0.37, "ωB97M-V": -0.34}, {"member": "SiH2Cl2", "note": "0.7 per nm²; Si bonded to the surface's O at 1.74 Å, hydrogen-bonded, with 1 Al–O bond of the slab opened; in r²SCAN+rVV10 its class is unchecked against measurements; in RPA+rSE its class is unchecked against measurements; a value beyond DFT has a doubt", "RPA+rSE": -0.42, "RPA": -0.19, "r²SCAN+rVV10": -0.57, "rev-vdW-DF2": -0.52, "RPBE-D3": -0.51, "HSE06-D3": -0.73, "ωB97M-V": -0.55}, {"member": "SiCl4", "note": "0.7 per nm²; hydrogen-bonded; in r²SCAN+rVV10 its class is unchecked against measurements; in RPA+rSE its class is unchecked against measurements", "RPA+rSE": -0.41, "RPA": -0.3, "r²SCAN+rVV10": -0.45, "rev-vdW-DF2": -0.4, "RPBE-D3": -0.48, "HSE06-D3": -0.58, "ωB97M-V": -0.49}], "agreement": {"margin": 0.05, "all methods": {"on_each_member's_sign": {"agree": 3, "disagree": 0}, "on_each_pair's_order": {"agree": 1, "disagree": 1, "too_close_to_tell": 1}}, "RPA against RPA+rSE": {"on_each_member's_sign": {"agree": 3, "disagree": 0}, "on_each_pair's_order": {"agree": 1, "disagree": 0, "too_close_to_tell": 2}, "mean_difference": 0.15, "mean_absolute_difference_as_percent_of_the_mean_size": 40.2, "mean_absolute_difference_in_changes_between_members_as_percent_of_their_mean_size": 92.3}, "r²SCAN+rVV10 against RPA+rSE": {"on_each_member's_sign": {"agree": 3, "disagree": 0}, "on_each_pair's_order": {"agree": 2, "disagree": 0, "too_close_to_tell": 1}, "mean_difference": -0.0667, "mean_absolute_difference_as_percent_of_the_mean_size": 17.9, "mean_absolute_difference_in_changes_between_members_as_percent_of_their_mean_size": 107.7}, "rev-vdW-DF2 against RPA+rSE": {"on_each_member's_sign": {"agree": 3, "disagree": 0}, "on_each_pair's_order": {"agree": 2, "disagree": 0, "too_close_to_tell": 1}, "mean_difference": -0.0267, "mean_absolute_difference_as_percent_of_the_mean_size": 10.7, "mean_absolute_difference_in_changes_between_members_as_percent_of_their_mean_size": 84.6}, "RPBE-D3 against RPA+rSE": {"on_each_member's_sign": {"agree": 3, "disagree": 0}, "on_each_pair's_order": {"agree": 2, "disagree": 0, "too_close_to_tell": 1}, "mean_difference": -0.0667, "mean_absolute_difference_as_percent_of_the_mean_size": 17.9, "mean_absolute_difference_in_changes_between_members_as_percent_of_their_mean_size": 38.5}, "HSE06-D3 against RPA+rSE": {"on_each_member's_sign": {"agree": 3, "disagree": 0}, "on_each_pair's_order": {"agree": 2, "disagree": 0, "too_close_to_tell": 1}, "mean_difference": -0.187, "mean_absolute_difference_as_percent_of_the_mean_size": 50.0, "mean_absolute_difference_in_changes_between_members_as_percent_of_their_mean_size": 176.9}, "ωB97M-V against RPA+rSE": {"on_each_member's_sign": {"agree": 3, "disagree": 0}, "on_each_pair's_order": {"agree": 2, "disagree": 0, "too_close_to_tell": 1}, "mean_difference": -0.0867, "mean_absolute_difference_as_percent_of_the_mean_size": 23.2, "mean_absolute_difference_in_changes_between_members_as_percent_of_their_mean_size": 61.5}}}]}